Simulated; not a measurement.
{"reaction": "Ta((CH3)3CN)(N(CH3)2)3 + H2 → TaH((CH3)3CNH)(N(CH3)2)3", "what": "Addition in the gas: the H–H bond of H2 adds across Ta=(CH3)3CN, with H going to Ta.", "abbreviations": {"(CH3)3CN": "tert-butylimido, bound by N"}, "about": "One reaction of two uncharged molecules in the gas. The first is a precursor for atomic layer or chemical vapour deposition, a fragment of one or the product of its earlier exchanges, and the other a co-reactant, etchant, by-product or radical that it may meet. Such reactions run where doses overlap, and are only analogues of those on a surface. The reaction was listed by rule, so the same pair may react faster in another way, and its molecules may never have been made. Each is taken as a monomer, though some, such as BH3 and many of Al's, dimerise. Formulas show which atoms are joined, and no multiple bonds.", "method": {"program": "PySCF 2.15.1, in Gaussian basis sets with density fitting. Elements beyond Kr have scalar-relativistic core potentials, and lighter ones no relativity.", "search": "The learned potential OrbMol-v2 searched each molecule's shapes, conformers and spins. It sought the path from random guesses with the bonds half made, and by drawing the free molecules together, and followed each saddle down on both sides. Isomers of one complex are taken to interconvert freely.", "structures": "The lowest few forms of each molecule and the lowest path's saddles were relaxed in ωB97X-D3(BJ), in def2-TZVP with def2-SVP on C and H. So were that path's intermediates, and the reactants' complex and the deepest one where the potential binds them by over 34 kJ/mol, in one whole spin. That functional also gave the harmonic vibrations (by finite differences), the dipoles, the Mayer bond orders and the Hirshfeld charges, whose free atoms are spherical, spin-restricted Hartree–Fock ones.", "energies": "Single points on those structures in def2-TZVPD, with no counterpoise correction. ωB97M-V is the main method, and each molecule has the spin that is lowest in it. Open shells are unrestricted, and so is a singlet saddle, pair's complex or molecule with a partly filled d shell, where ωB97X-D3(BJ) finds that lower. Those states were tested for stability only in that functional, from which the others start. The d⁰ molecules of Cr, Ru and Os were tested too, unless a doubt says otherwise, but are taken as open shells only where all four functionals prefer that by 8 kJ/mol or more, since exact exchange favours it. Other singlet molecules are restricted and untested. r²SCAN has no exact exchange, and usually puts barriers too low. Spin–orbit coupling is left out, but for the levels of free O, OH and halogen atoms, which are from separate first-order PBE0 runs in our DFT code.", "thermal_terms": "Ideal gases at 1 bar, of rigid rotors with unscaled harmonic vibrations, each in one conformer. The entropy of modes under about 100 cm⁻¹ is damped by Grimme's formula. All the methods share these terms.", "rates": "Transition-state theory from the free reactants over each saddle, with Eckart's tunnelling. That is in series with their meeting, as hard spheres 5 Å across, and with the products' parting, by detailed balance with such a meeting (or for a single product, with its falling apart at kT/h). They're forward rates, in the limit of high pressure, with any complex in a steady state. An error of 10 kJ/mol changes one eightfold at 300 °C. The shared entropies' error can be tenfold too, and isn't in the spread."}, "known_errors": ["Against measurements on small molecules, ωB97M-V missed three of our five marks. Its reaction enthalpies are off by 7 kJ/mol on average (8%) in 27 cases with no transition metal, which passed, and by 20 (24%) in 14 with one, which missed. Its 16 rates of abstraction are off threefold on average, which passed. Its 12 other rates are off twentyfold, and their changes between like cases by 106%, which missed. The worst are its only two of transition metals: Ti(NMe2)4 with NH3 is ten million times too slow, for no known reason, and Fe(CO)4 with H2, which changes spin, 20,000 times too fast. Its 20 activation energies are off by 7 kJ/mol (42%), which missed. In that order CCSD(T), which lacks that Ti case, is off by 6%, 16%, elevenfold, eightfold and 21%. Four more cases have no calculated rate. Nearly all the rates are of silanes and germanes, and none is of Mo, W, Ru, Rh or Ir, nor of an exchange between centres, a silylation, an addition to an oxo or a transfer of O.", "In 47 random cases with a rate, most of them small, a separate search from other random starts gave one over ten times higher in 1 (2%), by 300,000 times, and over ten times lower in 2.", "DFT refines only the potential's lowest saddle for a stage, unless that fails. "], "molecules": {"Ta((CH3)3CN)(N(CH3)2)3": {"spin": "singlet", "charges_e": ["Ta +0.67"], "dipole_D": 1.52, "symmetry_number": 3}, "H2": {"spin": "singlet", "reacting_bonds": ["H–H 0.76 Å, order 1.00"], "dipole_D": 0.0, "symmetry_number": 2}, "TaH((CH3)3CNH)(N(CH3)2)3": {"spin": "singlet", "reacting_bonds": ["Ta–H 1.78 Å, order 0.98", "H–N 1.02 Å, order 0.92"], "charges_e": ["Ta +0.65"], "dipole_D": 1.85, "symmetry_number": 1}}, "the_parted_bond_in_the_product": "H–H 3.12 Å, order 0.00", "reaction_enthalpy_at_298_K_kJ_mol": {"ωB97M-V": 10.4, "PW6B95-D3(BJ)": 19.1, "PBE0-D3(BJ)": 11.9, "r²SCAN-D4": 16.9, "range": "8.7 kJ/mol, 60% of their mean size", "signs": "agree"}, "of_which_zero_point_kJ_mol": 25.0, "reaction_entropy_at_298_K_J_mol_K": -119.2, "ωB97M-V_reaction_free_energy_at_1_bar_kJ_mol": {"100 °C": 54.9, "200 °C": 67.0, "300 °C": 79.2, "400 °C": 91.5}, "paths": [{"whole_spin": "singlet", "tries": 176, "path": "The lowest found. A lower one may exist.", "stages": [{"saddle_between": "the reactants' complex and the product, by descents on the potential, whose saddle is like this one", "imaginary_mode_cm-1": "1506i", "enthalpy_over_the_free_reactants_at_298_K_kJ_mol": {"ωB97M-V": 115.5, "PW6B95-D3(BJ)": 116.6, "PBE0-D3(BJ)": 101.7, "r²SCAN-D4": 99.3, "range": "17.3 kJ/mol, 16% of their mean size", "signs": "agree"}, "of_which_zero_point_kJ_mol": 8.4, "entropy_at_298_K_J_mol_K": -108.5, "parting": ["H–H 1.11 Å, order 0.38"], "forming": ["Ta–H 2.06 Å, order 0.58", "H–N 1.31 Å, order 0.32"], "other_bonds_between_the_two": ["Ta–H 1.94 Å, order 0.33"], "charge_on_the_first_reactants_atoms_e": 0.06, "structure_Å": "Ta 0.00 0.00 0.00; C -0.34 -2.68 -3.03; H 0.52 -2.07 -3.35; H -0.31 -3.65 -3.57; H -1.26 -2.16 -3.31; C -0.28 -2.90 -1.51; C -1.49 -3.73 -1.05; H -2.43 -3.22 -1.30; H -1.50 -4.72 -1.54; H -1.46 -3.88 0.04; C 1.02 -3.62 -1.12; H 1.07 -3.74 -0.03; H 1.08 -4.61 -1.59; H 1.89 -3.02 -1.44; N -0.31 -1.62 -0.84; C -2.14 -0.54 2.16; H -2.06 -0.67 3.25; H -3.14 -0.09 1.95; H -2.11 -1.53 1.69; N -1.08 0.30 1.65; C -1.06 1.63 2.22; H -2.01 2.16 2.03; H -0.90 1.60 3.32; H -0.25 2.23 1.79; C 2.95 -0.22 0.16; H 3.51 -1.12 0.48; H 3.64 0.65 0.23; H 2.69 -0.34 -0.90; N 1.76 -0.02 0.97; C 2.08 0.12 2.38; H 2.67 -0.74 2.74; H 1.15 0.17 2.97; H 2.68 1.03 2.57; C 0.11 1.56 -2.65; H -0.49 0.69 -2.94; H 0.99 1.62 -3.34; H -0.50 2.47 -2.82; N 0.54 1.46 -1.27; C 1.37 2.59 -0.89; H 1.71 2.49 0.15; H 2.27 2.67 -1.53; H 0.82 3.55 -0.97; H -1.81 0.13 -0.96; H -1.34 -0.86 -1.10"}]}], "rates": {"°C": [100, 200, 300, 400], "log10_rate_constant_cm3_per_molecule_and_s": {"ωB97M-V": [-27.5, -24.3, -22.1, -20.6], "PW6B95-D3(BJ)": [-27.6, -24.4, -22.3, -20.7], "PBE0-D3(BJ)": [-25.5, -22.8, -20.9, -19.5], "r²SCAN-D4": [-25.2, -22.5, -20.7, -19.3], "range": [2.4, 1.9, 1.6, 1.4]}, "ωB97M-V_log10_chance_per_collision": [-18.7, -15.5, -13.4, -11.9], "ωB97M-V_limited_at_300_°C_by": "a saddle", "ωB97M-V_tunnelling_factor_at_the_highest_saddle": [6.6, 2.8, 2.0, 1.6]}, "doubts": ["A single product has to lose its energy in collisions, so at a reactor's low pressure the rate can be far lower, or the product may fall apart in another way."], "run_times": ["search over shapes, conformers and spins, with the learned potential OrbMol-v2, 2 runs (42 to 44 atoms): 234 to 282 s each on 16 vCPUs (AMD EPYC).", "ωB97X-D3(BJ) relaxations and vibrations, and single points in four functionals, in PySCF, 2 runs (42 to 44 atoms): 6,188 to 6,239 s each on 32 vCPUs (AMD EPYC).", "search over shapes, conformers and spins, with the learned potential OrbMol-v2 (2 atoms): 12 s on 4 vCPUs (Intel Xeon).", "ωB97X-D3(BJ) relaxations and vibrations, and single points in four functionals, in PySCF (2 atoms): 8 s on 4 vCPUs (AMD EPYC).", "search for a reaction's path, with the learned potential OrbMol-v2 (44 atoms): 1,588 s on 16 vCPUs (Intel Xeon).", "ωB97X-D3(BJ) saddle search and vibrations, and single points in four functionals, in PySCF (44 atoms): 8,385 s on 32 vCPUs (Intel Xeon).", "search for a reaction's path, with the learned potential OrbMol-v2 (44 atoms): 2,262 s on 32 vCPUs (AMD EPYC)."]}